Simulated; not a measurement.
{"formula": "Sc5GaGe2", "space_group": "I4/mcm", "property": "plasma frequency and Fermi velocity", "method": {"name": "r²SCAN", "program": "The DFT code and BoltzTraP2 26.3.1", "known_error": "In our tests on 28 metals, its plasma frequencies missed the measured ones by 13% in the median and were mostly too high, most of all in the magnets Fe and FeSn, at 1.7 and 2.6 times the measured."}, "notes": ["BoltzTraP2 interpolated the bands from 452 irreducible k-points. The sums over the Fermi surface are at 300 K, without spin–orbit coupling. The plasma frequency is Drude's, unscreened. All electrons are taken to have one mean free path λ, which isn't calculated. Correlations that make electrons heavier are left out."], "structure": {"cell": {"a": 7.206, "c": 12.63}, "sites": [["Sc", "4c", 0, 0, 0], ["Sc", "16l", 0.1621, 0.6621, 0.1454], ["Ga", "4a", 0, 0, 0.25], ["Ge", "8h", 0.3602, 0.8602, 0]], "relaxed_in": "r²SCAN", "starting_structure": "a guess, made by putting other elements into a known structure and scaling its cell"}, "values": {"plasma_frequency_eV": 1.71, "rms_fermi_velocity_1e5_m_per_s": 2.27, "resistivity_times_mean_free_path_1e-16_ohm_m2": 42.7, "lowest_plasma_frequency_eV": 1.65, "highest_plasma_frequency_eV": 1.75, "resistivity_times_mean_free_path_along_best_axis_1e-16_ohm_m2": 42.1, "resistivity_times_mean_free_path_along_worst_axis_1e-16_ohm_m2": 43.8}, "ground_state": {"method": "r²SCAN", "program": "dft", "energy_above_hull_meV_per_atom": 62, "magnetic_order": "none"}, "notes_on_the_results": {"notes": ["The plasma frequency is 1.75 eV in the ab plane and 1.65 along c, with a root mean square of 1.71. On their own k-mesh, these sums have 0.45 states per eV and atom at the Fermi level.", "The resistivity times λ is 42.1 × 10⁻¹⁶ Ω m² in the ab plane and 43.8 along c, with a harmonic mean of 42.7."]}, "run_times": {"this_property": ["r²SCAN single point with band energies, 7 runs (16 atoms, 128 k-points): from 8 s (bands at 30 k-points) to 53 s (bands at 320 k-points) on 16 vCPUs (AMD EPYC), summing to 3.4 min.", "BoltzTraP2, band interpolation and Boltzmann transport, 4 runs (16 atoms, 9 bands): from 3 s (30 irreducible k-points) to 5 s (452 irreducible k-points) on 4 vCPUs (Intel Xeon), summing to 16 s.", "Together these used 55 vCPU-minutes."]}}